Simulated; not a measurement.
{"formula": "Li8Ta2O9", "space_group": "P-1", "property": "elastic stiffness", "method": {"name": "r²SCAN, from the stresses under strains of about 1% with the atoms relaxed, at 0 K", "program": "dft", "known_error": "In our tests of r²SCAN on semiconductors and insulators without moments, the bulk modulus was typically 6% from the measured one (167 crystals), and the shear modulus 4%, mostly too high (57)."}, "notes": ["The constants are the independent ones, in Voigt's notation, with x along a and y in the plane of a and b.", "The first three moduli are a polycrystal's, as Hill's means of Reuss's and Voigt's bounds, and they give the sound speeds and the Debye temperature. The hydrostatic bulk modulus is a single crystal's, in the limit of zero pressure. The minimum conductivity is Cahill's estimate of what vibrations alone would carry in the same solid fully disordered, at high temperature, and isn't the crystal's.", "An elastically stable crystal can still have unstable vibrations.", "The values leave out spin–orbit coupling.", "The remaining notes are on the crystal's structure and ground state.", "In a wide-gap oxide of Ti, V, Nb, Ta, Mo or W, the gap in r²SCAN is typically 0 to 15% below the measured edge of absorption, by our tests."], "values": {"bulk_modulus_GPa": 108, "shear_modulus_GPa": 73.4, "young_modulus_GPa": 180, "poisson_ratio": 0.22, "elastically_stable": true, "elastic_constants_GPa": {"C11": 220, "C12": 59.1, "C13": 38.9, "C22": 224, "C23": 67.8, "C33": 204, "C44": 90.0, "C55": 50.1, "C66": 75.5, "C14": 9.1, "C15": 4.9, "C16": 0.9, "C24": 2.5, "C25": 2.5, "C26": -0.9, "C34": -1.4, "C35": -0.9, "C36": -0.5, "C45": -2.5, "C46": 0.5, "C56": 1.0}, "density_g_per_cm3": 5.18, "hydrostatic_bulk_modulus_GPa": 108, "bulk_modulus_bounds_GPa": [108, 109], "shear_modulus_bounds_GPa": [71.6, 75.2], "universal_anisotropy_index": 0.26, "bulk_over_shear_modulus": 1.48, "young_moduli_along_x_y_z_GPa": [200, 191, 181], "linear_compressibilities_along_x_y_z_per_TPa": [3.28, 2.58, 3.41], "longitudinal_sound_speed_km_per_s": 6.31, "transverse_sound_speed_km_per_s": 3.76, "mean_sound_speed_km_per_s": 4.17, "debye_temperature_K": 586, "minimum_lattice_thermal_conductivity_W_per_m_K": 1.7}, "structure": {"cell": {"a": 5.846, "b": 8.753, "c": 15.172, "alpha": 87.21, "beta": 79.21, "gamma": 70.63}, "sites": [["Li", "2i", 0.0259, 0.1259, 0.0415], ["Li", "2i", 0.0695, 0.6217, 0.4637], ["Li", "2i", 0.0909, 0.878, 0.7354], ["Li", "2i", 0.0976, 0.4095, 0.1404], ["Li", "2i", 0.1726, 0.6242, 0.237], ["Li", "2i", 0.1753, 0.8704, 0.5369], ["Li", "2i", 0.2061, 0.3729, 0.9603], ["Li", "2i", 0.242, 0.9095, 0.3479], ["Li", "2i", 0.287, 0.6269, 0.0493], ["Li", "2i", 0.2897, 0.3757, 0.764], ["Li", "2i", 0.3292, 0.1295, 0.4459], ["Li", "2i", 0.3716, 0.8388, 0.1587], ["Li", "2i", 0.4188, 0.379, 0.5219], ["Li", "2i", 0.4405, 0.877, 0.9794], ["Li", "2i", 0.4481, 0.1237, 0.2623], ["Li", "2i", 0.4727, 0.6602, 0.6468], ["Ta", "2i", 0.0077, 0.375, 0.3487], ["Ta", "2i", 0.1403, 0.1231, 0.8558], ["Ta", "2i", 0.2427, 0.129, 0.6391], ["Ta", "2i", 0.391, 0.6254, 0.8543], ["O", "2i", 0.0223, 0.355, 0.857], ["O", "2i", 0.0361, 0.1384, 0.5549], ["O", "2i", 0.0408, 0.874, 0.2524], ["O", "2i", 0.1021, 0.3766, 0.6591], ["O", "2i", 0.1005, 0.6351, 0.9401], ["O", "2i", 0.1304, 0.1434, 0.3433], ["O", "2i", 0.1459, 0.8889, 0.0632], ["O", "2i", 0.194, 0.6238, 0.7496], ["O", "2i", 0.205, 0.3852, 0.4359], ["O", "2i", 0.2641, 0.8733, 0.8414], ["O", "2i", 0.277, 0.6128, 0.5605], ["O", "2i", 0.3088, 0.3724, 0.247], ["O", "2i", 0.3413, 0.1117, 0.9426], ["O", "2i", 0.3591, 0.8968, 0.6425], ["O", "2i", 0.4217, 0.1255, 0.7501], ["O", "2i", 0.4231, 0.3627, 0.0569], ["O", "2i", 0.4753, 0.8556, 0.441], ["O", "2i", 0.4886, 0.6056, 0.1559]], "relaxed_in": "r²SCAN", "starting_structure": "a guess, made by putting other elements into another crystal's structure, and relaxing or resizing it with learned potentials"}, "ground_state": {"method": "r²SCAN", "program": "dft", "energy_above_hull_meV_per_atom": 0, "magnetic_order": "none"}, "run_times": {"this_property": ["r²SCAN relaxation in a fixed cell for the elastic constants, 13 runs (76 atoms, 30 k-points): from 44 s (4 steps) to 69 s (6 steps) on 16 vCPUs (AMD EPYC), summing to 12 min."]}}